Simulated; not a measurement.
{"formula": "Fr2SnAt2Cl2", "space_group": "I4/mmm", "property": "orbital make-up of the electronic states", "method": {"name": "r²SCAN+rVV10, with Löwdin's projections of the states", "program": "our DFT code", "known_error": "In our tests on 61 crystals, our DFT code and VASP agreed within 0.05 eV on a centre and 1 point on a share nine times in ten, but another choice of orbitals often changes a share by 10 to 60% of itself, and typically moves a centre by 0.1 eV, or by 0.3 for an early metal's d and 0.7 for a metal's p."}, "notes": ["Our DFT code projects the states on free atoms' orbitals, made orthogonal by Löwdin's method, and our own script averages over energy, so counts and shares are approximate.", "A shell's centre is the mean energy of the middle 80% of its filled states, over all its element's atoms, and its marks are the means around their 10% and 90% points. Its count includes its share of the bonds, so a formally empty shell has one too.", "Energies are from the valence-band top, and states are counted down to −17 eV. A shell may have gaps between its marks, so its centre is a mean and needn't be a level. Weight in a distant band can pull a mark far out, and the centre too.", "The shares of the highest filled and the lowest empty state are means over any states that are degenerate with them. Those within 0.3 eV can differ, since a flatter band nearby can outweigh that state.", "The rest of the states lies in shells that aren't named, such as most elements' outer s, or in no orbital, as between the atoms. Most metals' empty p shells aren't projected on, so their neighbours' counts and shares take in part of that weight.", "These states are calculated without spin–orbit coupling, which would split At 6p and Sn 5p.", "The remaining notes are on the crystal's structure and ground state.", "Nearly all the compounds of At and Fr from which the hull is built are copies of like elements' compounds, so a missing competing phase is likelier than usual.", "Spin–orbit coupling, left out unless a result names it, is strong in At. In our r²SCAN tests it raised four astatides' formation energies by 0.2 eV per At atom, lowered KAtF₄'s by as much, and narrowed the astatides' gaps by up to 0.9 eV.", "The gap in r²SCAN+rVV10 is typically 20 to 30% too narrow, by our tests.", "With spin–orbit coupling a gap in r²SCAN+rVV10 is usually too narrow, so it needn't be nearer the real one than the gap without."], "structure": {"cell": {"a": 5.63, "c": 19.291}, "sites": [["Fr", "4e", 0, 0, 0.3742], ["Sn", "2a", 0, 0, 0], ["At", "4e", 0, 0, 0.1682], ["Cl", "4c", 0, 0.5, 0]], "relaxed_in": "r²SCAN+rVV10", "starting_structure": "a guess, made by putting other elements into another crystal's structure, with its cell estimated from like compounds, by learned potentials and a fit to DFT's volumes"}, "values": {"filled_shells": {"Sn 5s": {"electrons_per_atom": 1.9, "centre_eV": -5.71, "lower_mark_eV": -8.4, "upper_mark_eV": -0.7}, "Sn 5p": {"electrons_per_atom": 1.5, "centre_eV": null, "lower_mark_eV": null, "upper_mark_eV": -2.1}, "At 6p": {"electrons_per_atom": 5.5, "centre_eV": -1.63, "lower_mark_eV": -2.8, "upper_mark_eV": -1.0}, "Cl 3p": {"electrons_per_atom": 5.6, "centre_eV": -3.59, "lower_mark_eV": -5.6, "upper_mark_eV": -2.6}}, "shares_within_0.3_eV_of_the_valence_band_top_percent": {"At 6p": 38, "Sn 5s": 30, "Cl 3p": 24, "Sn 5p": 4, "the rest": 4}, "shares_within_0.3_eV_of_the_conduction_band_bottom_percent": {"Sn 5p": 82, "At 6p": 3, "Cl 3p": 2, "the rest": 14}, "shares_of_the_highest_filled_state_percent": {"Sn 5s": 35, "Cl 3p": 32, "At 6p": 31, "the rest": 3}, "shares_of_the_lowest_empty_state_percent": {"Sn 5p": 83, "At 6p": 2, "the rest": 15}}, "ground_state": {"method": "r²SCAN+rVV10", "program": "our DFT code", "energy_above_hull_meV_per_atom": 0, "magnetic_order": "none"}, "notes_on_the_results": {"notes": ["Part of Sn 5p lies far down, among the s bands, which pull its lower mark down to −15.0 eV, and can pull its centre too, which comes out at −4.96 eV, so neither is given as a value."]}, "run_times": {"this_property": ["Our DFT code, r²SCAN+rVV10 single point with density of states (7 atoms, 5×5×5 k-mesh, 10×10×10 k-mesh for the density of states): 30 s on 16 vCPUs (Intel Xeon)."]}}